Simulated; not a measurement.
{"formula": "Ca2Zr7O16", "space_group": "R-3", "property": "pair of antisites", "of": {"defect": "Ca and Zr on each other's sites", "charge": 0}, "method": {"name": "r²SCAN supercell, relaxed in a fixed cell", "program": "dft", "known_error": "It wasn't checked against measurement; in our tests larger cells changed it by up to 0.52 eV, and may change it by more where the two atoms aren't neighbours or leave their sites."}, "notes": ["Two nearby atoms of unlike elements, from among Ca and Zr, were exchanged in a supercell of 100 atoms that repeats every 11.5 Å, and all atoms were relaxed in the fixed cell.", "Only the neutral defect was calculated, though in a crystal with a gap a charged one may cost less.", "An element's sites are numbered in the order in which the structure lists them.", "The remaining notes are on the crystal's structure and ground state.", "The gap in r²SCAN is typically 20 to 30% too narrow, by our tests."], "structure": {"cell": {"a": 6.368, "c": 26.512}, "sites": [["Ca", "6c", 0, 0, 0.3331], ["Zr", "3a", 0, 0, 0], ["Zr", "18f", 0.001, 0.3734, 0.8862], ["O", "6c", 0, 0, 0.2386], ["O", "6c", 0, 0, 0.425], ["O", "18f", 0.0086, 0.2903, 0.9599], ["O", "18f", 0.0142, 0.2906, 0.1361]], "relaxed_in": "r²SCAN", "starting_structure": "a guess, made by putting other elements into another crystal's structure, and relaxing or resizing it with learned potentials"}, "values": {"energy_to_exchange_two_nearby_atoms_eV": 1.45}, "ground_state": {"method": "r²SCAN", "program": "dft", "energy_above_hull_meV_per_atom": 0, "magnetic_order": "none"}, "notes_on_the_results": {"notes": ["The cheapest pair is Ca–Zr2 (3.62 Å), whose exchange takes 1.45 eV.", "The mean distance to the atoms that were nearest to each site goes from 2.51 to 2.35 Å with Zr on Ca's site (8 O, which end at 2.02 to 3.11 Å) and from 2.14 to 2.34 Å with Ca on Zr2's site (6 O, which end at 2.21 to 2.55 Å). Those atoms are each site's nearest before the swap, and needn't be so afterwards. The distances that shorten by 0.4 Å or more, to under 3.6 Å, are 2 O–Zr from 2.49 to 2.05 Å, 1 O–O from 3.46 to 2.94 Å, 1 O–O from 4.15 to 3.28 Å and 2 O–O from 3.90 to 3.39 Å. One O atom moves by 0.6 Å.", "The crystal's gap in r²SCAN is 4.43 eV, and the swap leaves no level deep in it, and no free electrons or holes. Its empty levels lie down to about 0.2 eV under the conduction band.", "One Ca lies 6.6 Å away, about as far as the supercell reaches, yet its bond to one O, which is 5.4 Å from the defect, goes from 2.56 to 2.68 Å. So the distortion may be that of the defect and its copies together, and a lone one's may differ. A learned potential (PET-OMat) gave DFT its first guesses, and found no other low minimum by pushing the atoms around this pair, leaving aside any in which it goes back. Also relaxed: Ca–Zr2 (3.63 Å), 0.11 eV higher; Ca–Zr1 (3.68 Å), 0.48 eV higher."]}, "run_times": {"this_property": ["The learned potential PET-OMat, relaxations of a supercell with an antisite pair (100 atoms, 3 defect positions): 98 s on 16 vCPUs (AMD EPYC).", "r²SCAN relaxation in a fixed cell, 4 runs (100 atoms, 9 k-points): from 43 s (6 steps) to 55 s (5 steps) on 16 vCPUs (AMD EPYC), summing to 3.3 min.", "r²SCAN single point, 8 runs (100 atoms): from 44 s (16 k-points) to 80 s (9 k-points, spin-polarised) on 16 vCPUs (AMD EPYC), summing to 8.2 min.", "r²SCAN single point, 2 runs (25 atoms): 13 s (36 k-points) and 15 s (64 k-points) on 4 vCPUs (AMD EPYC).", "Together these used 3.5 vCPU-hours.", "Its runs, timed or not, include those on the perfect crystal."]}}